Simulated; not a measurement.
{"series": "Adsorption of the hydrides of C, N, O and F on GaN(10-10), with one F on each top Ga and one H on each top N", "what_changes": "the element", "about": "These values are gathered from the members' own records, and the series may have further members that aren't given here. A pair of members is compared in the methods that have both. The methods disagree on it if two put it in opposite orders, each by more than any stated margin, and it's otherwise too close to tell if one is within that margin. Signs are counted likewise. A percentage is null where the mean size is within the margin. Agreement between methods doesn't show that they're right.", "quantities": [{"quantity": "adsorption energy, in eV", "methods_and_checks": ["Plane-wave PAW DFT, with one adsorbate in a periodic slab's cell. A learned potential proposed the poses, r²SCAN+rVV10 relaxed the best, and the other functionals took its lowest structure, which they relaxed again on metals and left as it was elsewhere, so another form may be lower in them. Each value is for the lowest structure found in which the adsorbate stays whole, counted from the clean slab and the free adsorbate, and is negative for binding. A member that reacted in every start, or in effect in its lowest structure, is missing. Reactions weren't searched for and no barrier was calculated, so a member with no remark on a lower product may be only metastable too. Members can also differ in their cell, as each one's coverage shows, and unlike surfaces in their slab's thickness and in how fully they're ended."], "members": [{"member": "CH4", "note": "1.0 per nm²; no bond to the surface; its class is unchecked against measurements", "r²SCAN+rVV10": -0.24, "rev-vdW-DF2": -0.18, "RPBE-D3": -0.23, "HSE06-D3": -0.24, "ωB97M-V": -0.25}, {"member": "NH3", "note": "1.0 per nm²; hydrogen-bonded; its class is unchecked against measurements", "r²SCAN+rVV10": -0.71, "rev-vdW-DF2": -0.65, "RPBE-D3": -0.64, "HSE06-D3": -0.7, "ωB97M-V": -0.67}, {"member": "H2O", "note": "1.0 per nm²; hydrogen-bonded; its class is unchecked against measurements", "r²SCAN+rVV10": -0.73, "rev-vdW-DF2": -0.64, "RPBE-D3": -0.61, "HSE06-D3": -0.68, "ωB97M-V": -0.71}, {"member": "HF", "note": "1.0 per nm²; hydrogen-bonded; its class is unchecked against measurements", "r²SCAN+rVV10": -0.62, "rev-vdW-DF2": -0.5, "RPBE-D3": -0.45, "HSE06-D3": -0.53, "ωB97M-V": -0.56}], "agreement": {"margin": 0.05, "all methods": {"on_each_member's_sign": {"agree": 4, "disagree": 0}, "on_each_pair's_order": {"agree": 5, "disagree": 0, "too_close_to_tell": 1}}, "rev-vdW-DF2 against r²SCAN+rVV10": {"on_each_member's_sign": {"agree": 4, "disagree": 0}, "on_each_pair's_order": {"agree": 5, "disagree": 0, "too_close_to_tell": 1}, "mean_difference": 0.0825, "mean_absolute_difference_as_percent_of_the_mean_size": 14.3, "mean_absolute_difference_in_changes_between_members_as_percent_of_their_mean_size": 13.5}, "RPBE-D3 against r²SCAN+rVV10": {"on_each_member's_sign": {"agree": 4, "disagree": 0}, "on_each_pair's_order": {"agree": 5, "disagree": 0, "too_close_to_tell": 1}, "mean_difference": 0.0925, "mean_absolute_difference_as_percent_of_the_mean_size": 16.1, "mean_absolute_difference_in_changes_between_members_as_percent_of_their_mean_size": 34.0}, "HSE06-D3 against r²SCAN+rVV10": {"on_each_member's_sign": {"agree": 4, "disagree": 0}, "on_each_pair's_order": {"agree": 5, "disagree": 0, "too_close_to_tell": 1}, "mean_difference": 0.0375, "mean_absolute_difference_as_percent_of_the_mean_size": 6.5, "mean_absolute_difference_in_changes_between_members_as_percent_of_their_mean_size": 19.9}, "ωB97M-V against r²SCAN+rVV10": {"on_each_member's_sign": {"agree": 4, "disagree": 0}, "on_each_pair's_order": {"agree": 5, "disagree": 0, "too_close_to_tell": 1}, "mean_difference": 0.0275, "mean_absolute_difference_as_percent_of_the_mean_size": 5.7, "mean_absolute_difference_in_changes_between_members_as_percent_of_their_mean_size": 14.7}}}]}